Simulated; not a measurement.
{"series": "Defects on a site of N in wurtzite GaN, at the charge +1", "what_changes": "the guest", "about": "These values are gathered from the members' own records, and the series may have further members that aren't given here. A pair of members is compared in the methods that have both. The methods disagree on it if two put it in opposite orders, each by more than any stated margin, and it's otherwise too close to tell if one is within that margin. Signs are counted likewise. A percentage is null where the mean size is within the margin. Agreement between methods doesn't show that they're right.", "quantities": [{"quantity": "the relaxation volume with the Fermi level tied to the conduction band's edge, in Å³", "methods_and_checks": ["Plane-wave PAW DFT, from supercells' stresses, with each method on its own lattice. Against measurements, and as a share of their mean size, HSE06 missed the volumes of 12 dopants in Si, Ge, GaAs and diamond by 20% on average, the pressure shifts of 16 levels in Si, Ge, GaAs and InP by 19%, and the traceless dipoles of 6 defects in Si and diamond by 26%, with every clear sign right. Most of those levels' shifts are largely the band's own. No other host was checked, and so no oxide or nitride."], "members": [{"member": "As on a site of N", "HSE06": 23.4, "DD-r²SCAN": 22.9, "r²SCAN": 23.0}, {"member": "Ga on a site of N", "HSE06": 24.2, "DD-r²SCAN": 23.6, "r²SCAN": 23.7}, {"member": "Ge on a site of N", "HSE06": 24.1, "DD-r²SCAN": 23.6, "r²SCAN": 23.7}, {"member": "O on a site of N", "HSE06": 6.8, "DD-r²SCAN": 6.6, "r²SCAN": 6.6}, {"member": "P on a site of N", "HSE06": 20.7, "DD-r²SCAN": 20.4, "r²SCAN": 20.2}, {"member": "S on a site of N", "HSE06": 18.9, "DD-r²SCAN": 18.7, "r²SCAN": 18.7}, {"member": "Sb on a site of N", "HSE06": 29.6, "DD-r²SCAN": 29.3, "r²SCAN": 29.7}, {"member": "Se on a site of N", "HSE06": 22.6, "DD-r²SCAN": 22.2, "r²SCAN": 22.4}, {"member": "a vacancy of N", "HSE06": 5.3, "DD-r²SCAN": 5.1, "r²SCAN": 4.9}], "agreement": {"margin": 0.7, "all methods": {"on_each_member's_sign": {"agree": 9, "disagree": 0}, "on_each_pair's_order": {"agree": 32, "disagree": 0, "too_close_to_tell": 4}}, "DD-r²SCAN against HSE06": {"on_each_member's_sign": {"agree": 9, "disagree": 0}, "on_each_pair's_order": {"agree": 32, "disagree": 0, "too_close_to_tell": 4}, "mean_difference": -0.356, "mean_absolute_difference_as_percent_of_the_mean_size": 1.8, "mean_absolute_difference_in_changes_between_members_as_percent_of_their_mean_size": 2.0}, "r²SCAN against HSE06": {"on_each_member's_sign": {"agree": 9, "disagree": 0}, "on_each_pair's_order": {"agree": 32, "disagree": 0, "too_close_to_tell": 4}, "mean_difference": -0.3, "mean_absolute_difference_as_percent_of_the_mean_size": 1.7, "mean_absolute_difference_in_changes_between_members_as_percent_of_their_mean_size": 2.4}}}]}